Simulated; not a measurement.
{"film": "Al3Sc", "about": "The clean faces of a conductor for atomic layer deposition.", "method": "Plane-wave PAW DFT, with no Hubbard U or spin–orbit coupling. rev-vdW-DF2 made the structures, and the other functionals are single points on those. Each energy had a search for lower electronic states, and is extrapolated to no smearing. optB88-vdW is close kin to rev-vdW-DF2, so their agreement shows little, and RPBE has no dispersion, which leaves layered and molecular crystals strained or unbound. Each slab is at least 12 Å thick, with the same ending on both sides and its middle held, and was shaken and relaxed in the face's smallest cell, so no larger reconstruction was searched. optB88-vdW and RPBE have spin on a slab only where rev-vdW-DF2 found a moment. Only up to nine faces with the smallest cells were tried, and none whose two sides can't be alike. Surface energies are at the middle of the range of chemical potentials, whose limits are where the film lies beside its neighbours among the solids that were calculated, by each functional's static energies. The indices are those of a cell with sides of 4.094, 4.094 and 4.094 Å.", "lab_check": "These surface energies and work functions haven't been checked against measurements.", "crystal_in_rev-vdW-DF2": {"space_group": "Pm-3m (221)", "cell_of_the_indices": {"a_Å": 4.094, "b_Å": 4.094, "c_Å": 4.094, "alpha": 90.0, "beta": 90.0, "gamma": 90.0}}, "Al-poor_and_rich_neighbours": {"rev-vdW-DF2": ["ScAl2", "Al"], "r²SCAN+rVV10": ["ScAl2", "Al"], "optB88-vdW": ["ScAl2", "Al"], "RPBE": ["ScAl2", "Al"]}, "faces": [{"face": "(111)", "outer_planes_as_cut_with_their_depths_in_Å": "Al3Sc 0.0; Al3Sc 2.4; Al3Sc 4.7; Al3Sc 7.1", "cell_in_Å²": 29.0, "surface_energy_in_J/m²": {"rev-vdW-DF2": 1.38, "r²SCAN+rVV10": 1.51, "optB88-vdW": 1.27, "RPBE": 1.09}, "work_function_in_eV": {"rev-vdW-DF2": 4.44, "r²SCAN+rVV10": 4.42, "optB88-vdW": 4.44, "RPBE": 4.21}, "largest_move_in_rev-vdW-DF2_in_Å": 0.18}, {"face": "(100), ending 1", "outer_planes_as_cut_with_their_depths_in_Å": "AlSc 0.0; Al2 2.0; AlSc 4.1; Al2 6.1", "cell_in_Å²": 16.8, "surface_energy_in_J/m²": {"rev-vdW-DF2": 1.47, "r²SCAN+rVV10": 1.58, "optB88-vdW": 1.4, "RPBE": 1.18}, "rev-vdW-DF2_at_the_Al-poor_and_rich_limits": [1.27, 1.68], "work_function_in_eV": {"rev-vdW-DF2": 3.91, "r²SCAN+rVV10": 3.81, "optB88-vdW": 3.9, "RPBE": 3.61}, "largest_move_in_rev-vdW-DF2_in_Å": 0.05}, {"face": "(100), ending 2", "outer_planes_as_cut_with_their_depths_in_Å": "Al2 0.0; AlSc 2.0; Al2 4.1; AlSc 6.1", "cell_in_Å²": 16.8, "surface_energy_in_J/m²": {"rev-vdW-DF2": 1.48, "r²SCAN+rVV10": 1.63, "optB88-vdW": 1.37, "RPBE": 1.22}, "rev-vdW-DF2_at_the_Al-poor_and_rich_limits": [1.69, 1.28], "work_function_in_eV": {"rev-vdW-DF2": 4.46, "r²SCAN+rVV10": 4.42, "optB88-vdW": 4.47, "RPBE": 4.24}, "largest_move_in_rev-vdW-DF2_in_Å": 0.08}, {"face": "(110), ending 2", "outer_planes_as_cut_with_their_depths_in_Å": "Al2 0.0; AlSc 1.4; Al2 2.9; AlSc 4.3", "cell_in_Å²": 23.7, "surface_energy_in_J/m²": {"rev-vdW-DF2": 1.5, "r²SCAN+rVV10": 1.63, "optB88-vdW": 1.38, "RPBE": 1.25}, "rev-vdW-DF2_at_the_Al-poor_and_rich_limits": [1.65, 1.36], "work_function_in_eV": {"rev-vdW-DF2": 4.21, "r²SCAN+rVV10": 4.15, "optB88-vdW": 4.21, "RPBE": 3.98}, "largest_move_in_rev-vdW-DF2_in_Å": 0.23}, {"face": "(211), ending 1", "outer_planes_as_cut_with_their_depths_in_Å": "AlSc 0.0; Al2 0.8; AlSc 1.7; Al2 2.5", "cell_in_Å²": 41.1, "surface_energy_in_J/m²": {"rev-vdW-DF2": 1.56, "r²SCAN+rVV10": 1.7, "optB88-vdW": 1.46, "RPBE": 1.28}, "rev-vdW-DF2_at_the_Al-poor_and_rich_limits": [1.48, 1.65], "work_function_in_eV": {"rev-vdW-DF2": 4.03, "r²SCAN+rVV10": 3.97, "optB88-vdW": 4.03, "RPBE": 3.78}, "largest_move_in_rev-vdW-DF2_in_Å": 0.15}, {"face": "(211), ending 2", "outer_planes_as_cut_with_their_depths_in_Å": "Al2 0.0; AlSc 0.8; Al2 1.7; AlSc 2.5", "cell_in_Å²": 41.1, "surface_energy_in_J/m²": {"rev-vdW-DF2": 1.57, "r²SCAN+rVV10": 1.72, "optB88-vdW": 1.45, "RPBE": 1.31}, "rev-vdW-DF2_at_the_Al-poor_and_rich_limits": [1.65, 1.49], "work_function_in_eV": {"rev-vdW-DF2": 4.3, "r²SCAN+rVV10": 4.24, "optB88-vdW": 4.3, "RPBE": 4.06}, "largest_move_in_rev-vdW-DF2_in_Å": 0.19}, {"face": "(210), ending 2", "outer_planes_as_cut_with_their_depths_in_Å": "Al2 0.0; AlSc 0.9; Al2 1.8; AlSc 2.7", "cell_in_Å²": 37.5, "surface_energy_in_J/m²": {"rev-vdW-DF2": 1.64, "r²SCAN+rVV10": 1.81, "optB88-vdW": 1.52, "RPBE": 1.39}, "rev-vdW-DF2_at_the_Al-poor_and_rich_limits": [1.74, 1.55], "work_function_in_eV": {"rev-vdW-DF2": 4.64, "r²SCAN+rVV10": 4.64, "optB88-vdW": 4.66, "RPBE": 4.42}, "largest_move_in_rev-vdW-DF2_in_Å": 0.15}, {"face": "(110), ending 1", "outer_planes_as_cut_with_their_depths_in_Å": "AlSc 0.0; Al2 1.4; AlSc 2.9; Al2 4.3", "cell_in_Å²": 23.7, "surface_energy_in_J/m²": {"rev-vdW-DF2": 1.7, "r²SCAN+rVV10": 1.85, "optB88-vdW": 1.61, "RPBE": 1.42}, "rev-vdW-DF2_at_the_Al-poor_and_rich_limits": [1.55, 1.84], "work_function_in_eV": {"rev-vdW-DF2": 3.83, "r²SCAN+rVV10": 3.72, "optB88-vdW": 3.83, "RPBE": 3.52}, "largest_move_in_rev-vdW-DF2_in_Å": 0.09}, {"face": "(210), ending 1", "outer_planes_as_cut_with_their_depths_in_Å": "AlSc 0.0; Al2 0.9; AlSc 1.8; Al2 2.7", "cell_in_Å²": 37.5, "surface_energy_in_J/m²": {"rev-vdW-DF2": 1.78, "r²SCAN+rVV10": 1.95, "optB88-vdW": 1.68, "RPBE": 1.52}, "rev-vdW-DF2_at_the_Al-poor_and_rich_limits": [1.69, 1.87], "work_function_in_eV": {"rev-vdW-DF2": 3.38, "r²SCAN+rVV10": 3.22, "optB88-vdW": 3.38, "RPBE": 3.07}, "largest_move_in_rev-vdW-DF2_in_Å": 0.17}], "lowest": {"rev-vdW-DF2": "(111)", "r²SCAN+rVV10": "(111)", "optB88-vdW": "(111)", "RPBE": "(111)"}, "lowest_slab_in_rev-vdW-DF2": {"cell": {"a_Å": 5.79, "b_Å": 5.79, "c_Å": 28.0, "alpha": 90.0, "beta": 90.0, "gamma": 120.0}, "fractional_positions": "Sc 0.0000 0.0002 0.2153; Al 0.5021 0.0043 0.2079; Al 0.5021 0.4981 0.2079; Al 0.9959 0.4981 0.2079; Sc 0.3333 0.6667 0.2994; Al 0.8303 0.6608 0.2965; Al 0.8303 0.1697 0.2966; Al 0.3392 0.1697 0.2965; Sc 0.6666 0.3334 0.3826; Al 0.1662 0.3325 0.3828; Al 0.1662 0.8338 0.3828; Al 0.6675 0.8339 0.3828; Sc 0.0000 0.0000 0.4676; Al 0.5000 0.0000 0.4676; Al 0.5000 0.5000 0.4676; Al 0.0000 0.5000 0.4676; Sc 0.3335 0.6667 0.5525; Al 0.8339 0.6677 0.5524; Al 0.8339 0.1663 0.5523; Al 0.3326 0.1663 0.5523; Sc 0.6668 0.3335 0.6357; Al 0.1698 0.3394 0.6386; Al 0.1698 0.8304 0.6386; Al 0.6610 0.8305 0.6386; Sc 0.0003 0.0002 0.7198; Al 0.4982 0.9961 0.7272; Al 0.4982 0.5023 0.7272; Al 0.0044 0.5023 0.7272"}, "run_times": ["rev-vdW-DF2 relaxation of a slab, 9 runs (14 to 34 atoms): 15 to 36 s each on 16 vCPUs (AMD EPYC).", "rev-vdW-DF2 single point, with a search for lower electronic states, 9 runs (14 to 34 atoms): 26 to 89 s each on 16 vCPUs (AMD EPYC).", "r²SCAN+rVV10 single point, with a search for lower electronic states, 9 runs (14 to 34 atoms): 42 to 138 s each on 16 vCPUs (AMD EPYC).", "optB88-vdW single point, with a search for lower electronic states, 9 runs (14 to 34 atoms): 8 to 19 s each on 16 vCPUs (AMD EPYC).", "RPBE single point, with a search for lower electronic states, 9 runs (14 to 34 atoms): 5 to 15 s each on 16 vCPUs (AMD EPYC)."]}